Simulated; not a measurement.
{"property": "nucleation of a metal on a surface: a small cluster, flat against heaped", "metal": "Mg", "atoms": 3, "substrate": "TiN(111), with a full layer of F in the places of the next N", "series": ["Mg clusters on TiN(111), with a full layer of F in the places of the next N, by the number of atoms", "Clusters of 3 atoms on TiN(111), with a full layer of F in the places of the next N, by the metal", "Clusters of 3 Mg atoms, by the substrate"], "slab": "The slab was cut from the bulk crystal, with 7 atomic layers, of which 4 are Ti. The lowest 3 are held at the bulk's places. A held layer of O covers its back. Its cell has 108 atoms. The full, ordered layer is an idealised ending.", "method": "Plane-wave PAW DFT, with a dipole correction, a 3×3 k-mesh and 0.15 eV of Gaussian smearing, from which the energies are extrapolated to none. r²SCAN+rVV10 (cutoff 570 eV) chose the structures. RPBE (510 eV) and PBEsol (510 eV) relaxed those again wherever they give a value, with no wider search. All are on r²SCAN+rVV10's lattice. In the DFT code each final energy had a search for lower electronic states with collinear spins, which doesn't try every magnetic order. There is no spin–orbit, zero-point or thermal term, and no vibrations were calculated. The free atom is in each method's lowest state, which needn't be the real atom's.", "search": "The learned potentials PET-MAD-S v1.6.0 and PET-OMat-S v1.0.0 (with D3) and a third one relaxed 434 random, grown and altered starts, some of them as deep as the lone adatom, and any that split or came within 4.3 Å of its periodic image was dropped. r²SCAN+rVV10 at 450 eV on a 2×2 k-mesh shifted off Γ began to relax 25 of their low structures, and went on with 11, of which 4 had the full settings. A potential also chose some of the relaxations' steps, but every structure here ends on DFT's own forces (at most 0.06 eV/Å, or 0.08 in the other relaxed methods). RPBE's values for the lone adatom are from another structure, which another search had chosen, and which is 0.16 eV lower in that method. The lone adatom was relaxed from a structure that another search had found.", "definitions": "A cluster is heaped if an atom sits on top of others, or stands over 1.2 Å above one and clearly further from the slab, so an upright one counts. Any other is called flat, and can be tilted, puckered or even three-dimensional. Either may be a saddle. One under which a bond of the slab has parted counts apart, as reacted. Reactions, alloying and defects weren't searched for. But for their difference, the energies are of the lower of flat and heaped, and a positive binding is a gain.", "known_errors": "This method missed our own marks against measurements. In r²SCAN+rVV10, dimers' binding on metals had a median error of 47% (0.09 eV; always guessing the measured median gives 34%), too strong in 6 of 14, with the right sign in 10 of 11 changes over 0.1 eV. Lone atoms' binding, nearly all on metals, had a median error of 26% (0.53 eV; always guessing the measured median gives 15%), too strong in 21 of 26, with the right sign in 48 of 62 changes over 0.1 eV. Whether the flat cluster of six is the lower gave the observed wetting in 50 of 59 pairs, and wrongly said 'wets' in 9 and 'does not wet' in 0, while guessing that metals alone are wetted gets 50. No nitride, silica or passivated face was among these. A search of twice the effort from another seed, on 25 random pairs of this sort, ended over 0.1 eV lower for 8 of 129 structures and as much higher for 1 (by at most 1.2 eV, or 11% of that one's binding against free atoms). It found 6 forms that the first hadn't, and missed 3. With a denser mesh (and a metal one layer thicker) or a wider sheet, the binding per atom of 12 clusters of four against free atoms moved by at most 0.09 eV (2%). Heaped less flat moved by at most 0.11 eV (10% of its mean size), but for one case whose new search missed the lowest heap, by 2.0 eV.", "energies_eV": {"heaped less flat, for the whole cluster (positive if flat is lower)": {"r²SCAN+rVV10": -0.16, "RPBE": -0.19, "PBEsol": -0.11}, "binding per atom, against lone adatoms": {"r²SCAN+rVV10": 0.43, "RPBE": 0.3, "PBEsol": 0.5}, "binding of the last atom, against a lone adatom": {"r²SCAN+rVV10": 0.79, "RPBE": 0.52, "PBEsol": 0.87}, "energy per atom over the bulk metal": {"r²SCAN+rVV10": 1.19, "RPBE": 1.01, "PBEsol": 1.21}, "binding per atom, against free atoms": {"r²SCAN+rVV10": 0.63, "RPBE": 0.33, "PBEsol": 0.51}}, "agreement_on_the_sign": {"heaped less flat, for the whole cluster (positive if flat is lower)": "all 3 methods agree", "binding per atom, against lone adatoms": "all 3 methods agree"}, "structures_in_r²SCAN+rVV10": {"surface_cell_ang": [[10.35, 0.0], [-5.17, 8.96]], "flat": {"shape": "a line", "raised_atoms": 0, "distances_between_neighbours_ang": [2.97, 3.03], "each_atom's_nearest_in_the_slab_ang": ["F 2.06, F 2.12, F 2.14", "F 2.07", "F 2.16"], "heights_over_the_clean_slab's_highest_atom_but_H_ang": [1.59, 2.22, 2.31], "largest_move_of_a_slab_atom_but_H_ang": 0.45, "atoms'_Hirshfeld_moments_muB": [0.1, 0.2, 0.0], "moment_of_the_cell_muB": 0.3, "work_function_eV": 3.34, "binding_within_the_cluster_lifted_off_and_frozen_eV": 0.16, "binding_of_that_frozen_cluster_to_the_slab_eV": 1.57, "distance_to_its_periodic_image_ang": 4.6, "atoms_from_its_middle_ang": ["Mg 1.15 -2.69 -0.45", "Mg -1.04 2.78 0.18", "Mg -0.10 -0.09 0.27"], "nearest_slab_atoms_ang": ["F 1.88 -4.14 -1.71", "F -0.59 3.04 -1.82", "F 1.99 -1.50 -1.99", "F -0.43 -2.91 -1.87", "F -0.52 0.09 -1.83", "Ti 0.20 -1.39 -3.32", "F -3.12 1.60 -2.08", "Ti 2.93 -3.02 -3.29"]}, "heaped": {"shape": "planar", "raised_atoms": 1, "distances_between_neighbours_ang": [2.9, 2.91], "each_atom's_nearest_in_the_slab_ang": ["F 3.11", "F 2.03, F 2.07, F 2.13", "F 2.03, F 2.08, F 2.08"], "heights_over_the_clean_slab's_highest_atom_but_H_ang": [3.12, 1.58, 1.57], "largest_move_of_a_slab_atom_but_H_ang": 0.47, "atoms'_Hirshfeld_moments_muB": [0.0, 0.0, 0.0], "moment_of_the_cell_muB": 0.0, "work_function_eV": 2.92, "binding_within_the_cluster_lifted_off_and_frozen_eV": 0.12, "binding_of_that_frozen_cluster_to_the_slab_eV": 1.76, "distance_to_its_periodic_image_ang": 5.4, "atoms_from_its_middle_ang": ["Mg 0.00 -0.02 1.03", "Mg 2.46 0.09 -0.51", "Mg -2.46 -0.08 -0.52"], "nearest_slab_atoms_ang": ["F 3.24 -1.29 -1.77", "F -4.10 -0.02 -1.72", "F 3.29 1.34 -1.94", "F -1.84 -1.40 -2.00", "F -1.85 1.36 -1.89", "F 0.89 -0.01 -1.95", "Ti -0.88 0.06 -3.37", "Ti 1.55 1.50 -3.37", "Ti 4.28 -0.13 -3.32", "Ti -3.65 -1.50 -3.32", "Ti 1.67 -1.55 -3.36", "Ti -3.54 1.46 -3.34"]}}, "lone_adatom": {"binding_against_the_free_atom_eV": {"r²SCAN+rVV10": 0.2, "RPBE": 0.02, "PBEsol": 0.01}, "in_r²SCAN+rVV10": {"each_atom's_nearest_in_the_slab_ang": ["F 2.06, F 2.06, F 2.08"], "heights_over_the_clean_slab's_highest_atom_but_H_ang": [1.55], "largest_move_of_a_slab_atom_but_H_ang": 0.29, "bader_charge_e": 1.02, "atoms'_Hirshfeld_moments_muB": [0.8], "moment_of_the_cell_muB": 0.9, "work_function_eV": 3.8}}, "free_atom's_unpaired_electrons": {"r²SCAN+rVV10": 0.0, "RPBE": 0.0, "PBEsol": 0.0}, "bulk_metal_cohesive_energy_eV": {"r²SCAN+rVV10": 1.82, "RPBE": 1.33, "PBEsol": 1.72}, "clean_slab_in_r²SCAN+rVV10": {"work_function_eV": 4.28}, "other_runs": "Those of the lone adatom, the clean slab and the other references are in this pair's record of two atoms, and each smaller cluster's in its own.", "run_times": ["relaxations with a learned potential, and not DFT, 4 runs (111 atoms): 1 to 12 s each on one shared H100.", "search for a cluster's structures on the learned potential PET-MAD-S v1.6.0 (111 atoms): 377 s on 8 vCPUs (Intel Xeon).", "search for a cluster's structures on the learned potential PET-OMat-S v1.0.0 (111 atoms): 476 s on 8 vCPUs (AMD EPYC).", "r²SCAN+rVV10 points of a first look at a cluster, in the DFT code, 10 runs (111 atoms): 11 to 12 s each on one H100.", "r²SCAN+rVV10 points of a first look at a cluster (first steps chosen on PET-MAD-S v1.6.0, corrected to them), in the DFT code, 6 runs (111 atoms): 21 to 37 s each on one H100.", "r²SCAN+rVV10 points of a first look at a cluster (first steps chosen on PET-OMat-S v1.0.0, corrected to them), in the DFT code, 9 runs (111 atoms): 16 to 35 s each on one H100.", "r²SCAN+rVV10 points that relax a cluster (first steps chosen on PET-OMat-S v1.0.0, corrected to them), in the DFT code, 3 runs (111 atoms): 28 to 33 s each on one H100.", "r²SCAN+rVV10 points that relax a cluster, with the search for lower states, in the DFT code, 3 runs (111 atoms): 63 to 225 s each on one H100.", "r²SCAN+rVV10 points that relax a cluster, with the search for lower states (first steps chosen on PET-OMat-S v1.0.0, corrected to them), in the DFT code (111 atoms): 56 s on one H100.", "search for a cluster's structures at the lone adatom's depth, on the learned potential PET-MAD-S v1.6.0 (111 atoms): 130 s on 16 vCPUs (AMD EPYC).", "search for a cluster's structures at the lone adatom's depth, on the learned potential PET-OMat-S v1.0.0 (111 atoms): 128 s on 16 vCPUs (AMD EPYC).", "r²SCAN+rVV10 points that relax a cluster (first steps chosen on PET-MAD-S v1.6.0, corrected to them), in the DFT code, 2 runs (111 atoms): 18 to 25 s each on one H100.", "RPBE points that relax a cluster, with the search for lower states, in the DFT code (111 atoms): 92 s on one H100.", "PBEsol points that relax a cluster, with the search for lower states, in the DFT code (111 atoms): 71 s on one H100.", "r²SCAN+rVV10 single points of a cluster lifted off its slab, with the search for lower states, in the DFT code, 2 runs (3 atoms): 14 to 15 s each on one H100.", "RPBE points that relax a cluster, with the search for lower states (first steps chosen on PET-OMat-S v1.0.0, corrected to them), in the DFT code (111 atoms): 41 s on one H100.", "PBEsol points that relax a cluster, with the search for lower states (first steps chosen on PET-OMat-S v1.0.0, corrected to them), in the DFT code (111 atoms): 38 s on one H100."]}